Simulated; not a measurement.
{"material": "P-3m1 Sb₂Te(0001) on I-42d CaGeN₂(110)", "family": "metals on semiconductors and insulators", "design": {"substrate": "CaGeN2", "film": "Sb2Te", "fit": 1}, "method": "One abrupt interface between two stoichiometric slabs in vacuum, at 0 K, with the film strained to the substrate. Indices are on the axes of each space group's standard setting. Each crystal was relaxed beforehand in r²SCAN+rVV10 in VASP. The learned potential PET-MAD ranked its faces and endings, and with D3 chose the arrangement, and but for magnetic metals and some other magnets set the film's thinning and inner displacements and each slab's far face, which DFT holds as they are. r²SCAN+rVV10 in our DFT code (PAW, 480 eV, dipole correction) relaxed up to 6 Å on each side of the interface, and the same atoms of each slab alone, for up to three pairs of endings. The values are those of the pair with the highest work of separation less the cost of its two cuts, which is the potential's less what the bare slabs gain in DFT. Band edges are those of the unstrained bulk crystals in HSE06, plus any spin–orbit shift from r²SCAN in VASP, lined up by the atoms' potentials in each slab's middle, and followed to the interface along any field there.", "check_against_measurements": {"summary": "The barriers were compared with published measurements on 249 pairs, whatever face was measured and with a pair's two barriers related by its measured gap, and were 0.45 eV off for electrons and 0.53 for holes (root mean square), with the largest misses on wide gaps. Their differences between two substrates under one metal beat predicting none, though for electrons only narrowly without the gaps of over 5 eV, but those between two metals on one substrate didn't: they were 0.44 eV off against 0.38, though 70% of those measured at 0.2 eV or more had the right sign. The works were compared with those of 62 pairs, mostly from liquid drops on ceramics or glass and then raised by 28% (the median by which the solid metals' calculated surface energies exceed their liquids' measured surface tensions), and were 0.76 J/m² too high on average, most of all on nitrides, SiC and diamond, and their differences were worse than predicting none (1.04 against 0.54 J/m²). The dipole is unchecked. Where two metals' barriers were calculated to differ by 0.65 eV or more, the measured difference was typically a third of that, so a ranking of metals is the calculation's, and may not hold in real contacts. The 25 electron barriers that were calculated at 0.6 eV or less, with 1.5 eV or more for holes, were 0.5 eV too low on average. About a fifth of the library was added after this comparison: most of its magnets, ordered alloys and semimetals, every crystal of over 24 atoms, and those with Pr, Nd or a noble gas. Eleven electron barriers with those metals, seven of them Cr's, were then 0.77 eV off, or 0.43 without Cr on BN, which was 2.2 eV too low. Three more were stopped unfinished.", "properties": {"electron barrier": {"bar": "missed, with an error in a change of substrate of 0.63 eV, against a bar of 0.40 and 1.31 for predicting no change", "least_change_taken_as_resolved": "0.65 eV"}, "hole barrier": {"bar": "missed, with an error in a change of substrate of 0.80 eV, against a bar of 0.40 and 1.71 for predicting no change", "least_change_taken_as_resolved": "0.8 eV"}}, "failed": {"a barrier's change between two metals on one substrate": "an error of 0.44 eV, against a bar of 0.40 and 0.38 for predicting no change", "work of separation": "an error in a change of 1.04 J/m², against a bar of 0.45 and 0.54 for predicting no change"}}, "known_limit": "Against measurements of liquid metals on crystals with a gap, this method's works of separation did worse than predicting no change. They are those of ideal, clean faces, and can be many times the measured ones, above all on diamond, SiC and nitrides.", "warnings": ["Nothing tests how far the two crystals would react in time, or whether this interface could be grown. Other faces, endings or oxygen contents can give very different values."], "caution": "Some of these results are doubtful; see the notes after them.", "substrate": {"formula": "CaGeN2", "space_group": "I-42d", "lattice_lengths_A": [5.435, 5.435, 7.067], "face": "(110)", "cells_in_the_ending": 1, "outer_planes_before_relaxing": "N, CaGe at 0.3 Å, N at 0.6 Å, N at 1.9 Å", "on_the_relaxed_bare_face": "each element's outermost atom lies at a depth of 0.0 Å for N, 0.1 Å for Ca and 0.6 Å for Ge", "hse06_gap_eV": 4.01, "r2scan_rvv10_gap_without_spin_orbit_coupling_eV": 3.28, "spin_orbit_coupling_included": true, "bare_ionisation_energy_eV": 5.05, "bare_electron_affinity_eV": 1.04}, "film": {"formula": "Sb2Te", "space_group": "P-3m1", "lattice_lengths_A": [4.316, 4.316, 17.768], "face": "(0001)", "cells_in_the_ending": 1, "outer_planes_before_relaxing": "Sb, Sb at 1.5 Å", "on_the_relaxed_bare_face": "each element's outermost atom lies at a depth of 0.0 Å for Sb and 7.9 Å for Te", "note": "The lattice lengths are the unstrained crystal's, and the bare levels the strained film's.", "bare_work_function_eV": 4.44}, "fit": "5 cells of Sb₂Te(0001) on 3 of CaGeN₂(110), with [1-100] along [1-10], in 81.5 Å² and 165 atoms; the film is strained by +2.8% and −1.8% in the plane and −0.5% along its normal", "values": {"electron_barrier_eV": 2.17, "hole_barrier_eV": 1.84, "work_of_separation_J_per_m2": 0.61, "shortest_distance_across_A": 2.04, "interface_dipole_eV": 1.23}, "standard_errors": {"electron_barrier_eV": 0.08, "hole_barrier_eV": 0.08, "interface_dipole_eV": 0.08}, "definitions": {"electron_barrier_eV": "The substrate's conduction edge less the Fermi level.", "hole_barrier_eV": "The Fermi level less the substrate's valence edge.", "work_of_separation_J_per_m2": "The energy to part the interface into two relaxed slabs, with the film still strained.", "shortest_distance_across_A": "The shortest distance between an atom of the substrate and one of the film.", "interface_dipole_eV": "How far joining raises the film's levels against the substrate's, from where a common vacuum level puts them.", "standard_errors": "Rough allowances for tied endings, a field in a slab, charge in r²SCAN's bands or a semimetal's gap on the k-mesh. They aren't statistical, and leave out the method's own error."}, "search": ["the learned potential PET-MAD, with D3's dispersion, relaxed 32 placings of 2 pairs of endings, and has a work of separation of 0.67 J/m² for this one", "CaGeN₂ ends, before relaxing and in one cell of its face, in N, CaGe at 0.3 Å, N at 0.6 Å, N at 1.9 Å", "Sb₂Te ends, before relaxing and in one cell of its face, in Sb, Sb at 1.5 Å"], "other_endings": ["in the same DFT with Sb₂Te ending in Te, Sb at 1.7 Å, which ranks 0.21 J/m² behind: electron barrier 3.12 eV, hole barrier 0.89 eV, dipole +0.40 eV and work of separation 0.39 J/m², with a bare work function of 4.56 eV for Sb₂Te and Te–N nearest across (its joined cell's furthest atom, of Ge, moved 0.42 Å)"], "bonding": "shortest distance across 2.04 Å (Sb–N, the film's atom first); contacts within 1.17 times their covalent radii and 0.7 Å of both atoms' shortest: Sb–N 3.7 per nm² at 2.04–2.17 Å, Sb–Ge 2.5 per nm² at 2.66–2.82 Å, Sb–Ca 3.7 per nm² at 3.31–3.66 Å", "structure": {"cell_A": [[-5.659, 5.202, 0.0], [-4.345, -10.405, 0.0], [0.0, 0.0, 50.4]], "symbols": "N Ca Ge N N Ca Ge N N Ca Ge N N Ca Ge N N Ca Ge N N Ca Ge N N Ca Ge N N Ca Ge N N Ca Ge N N Ca Ge N N Ca Ge N N Ca Ge N N Ca Ge N N Ca Ge N N Ca Ge N N Ca Ge N N Ca Ge N N Ca Ge N N Ca Ge N N Ca Ge N N Ca Ge N N Ca Ge N N Ca Ge N N Ca Ge N N Ca Ge N N Ca Ge N N Ca Ge N N Ca Ge N N Ca Ge N N Ca Ge N Te Sb Te Sb Te Sb Sb Sb Sb Te Sb Te Sb Te Sb Sb Sb Sb Te Sb Te Sb Te Sb Sb Sb Sb Te Sb Te Sb Te Sb Sb Sb Sb Te Sb Te Sb Te Sb Sb Sb Sb", "substrate_atoms": 120, "positions_from_the_learned_potential_A": [[-0.77, -0.06, 7.53], [-5.12, -2.76, 7.65], [-7.61, 0.15, 8.16], [-2.92, -3.51, 8.26], [-2.95, -0.87, 9.56], [-4.65, -5.14, 9.75], [-2.4, -2.61, 9.82], [-6.26, 2.17, 10.05], [-3.22, -3.06, 11.42], [-7.78, 0.02, 11.74], [-5.0, -2.59, 11.69], [-0.36, -0.86, 12.0], [-5.81, 1.74, 13.31], [-2.39, -2.6, 13.61], [-4.78, -5.2, 13.61], [-3.43, -0.44, 13.92], [-0.82, -0.44, 15.23], [-5.0, -2.6, 15.54], [-7.83, 0.0, 15.54], [-2.77, -3.46, 15.84], [-2.98, -0.86, 17.15], [-4.78, -5.2, 17.46], [-2.39, -2.6, 17.46], [-6.26, 2.16, 17.76], [-3.21, -3.05, 19.07], [-2.17, -5.2, 19.38], [-5.0, -2.6, 19.38], [-0.37, -0.86, 19.68], [-5.8, 1.72, 21.01], [-2.32, -2.57, 21.26], [-4.77, -5.18, 21.28], [-3.43, -0.39, 21.59], [-0.81, -0.36, 22.96], [-4.8, -2.66, 23.23], [-2.18, -5.2, 23.18], [-2.52, -3.44, 23.49], [-3.31, -1.03, 24.63], [-5.08, -5.39, 25.34], [-2.31, -2.51, 25.1], [-6.18, 3.05, 25.33], [-5.56, -5.27, 7.53], [-5.56, 2.44, 7.65], [-2.39, 0.15, 8.16], [-3.36, 1.7, 8.26], [-7.73, -6.07, 9.56], [-5.09, 0.06, 9.75], [-2.84, 2.59, 9.82], [-5.39, -8.24, 10.05], [-3.66, 2.14, 11.42], [-2.56, 0.02, 11.74], [-5.44, 2.61, 11.69], [-5.15, -6.06, 12.0], [-4.94, -8.66, 13.31], [-7.17, -7.8, 13.61], [-5.22, 0.0, 13.61], [-8.22, -5.65, 13.92], [-5.6, -5.65, 15.23], [-5.44, 2.6, 15.54], [-2.61, 0.0, 15.54], [-3.2, 1.74, 15.84], [-7.77, -6.06, 17.15], [-5.22, 0.0, 17.46], [-7.17, -7.8, 17.46], [-5.39, -8.25, 17.76], [-3.65, 2.16, 19.07], [-2.61, 0.0, 19.38], [-5.44, 2.6, 19.38], [-5.16, -6.06, 19.68], [-4.94, -8.65, 20.98], [-2.85, 2.53, 21.24], [-5.23, -0.03, 21.32], [-8.24, -5.74, 21.58], [-5.56, -5.55, 22.94], [-5.36, 2.7, 23.19], [-2.63, -0.01, 23.23], [-2.99, 1.81, 23.49], [-7.69, -5.98, 24.82], [-5.38, -0.55, 25.47], [-7.22, -7.75, 25.14], [-5.43, -7.92, 25.66], [-5.99, -0.06, 7.53], [-4.69, -7.96, 7.65], [-7.17, -5.05, 8.16], [-8.14, -3.51, 8.26], [-8.17, -0.87, 9.56], [-9.87, -5.14, 9.75], [-7.62, -2.61, 9.82], [-5.83, -3.04, 10.05], [-8.44, -3.06, 11.42], [-7.34, -5.18, 11.74], [-4.57, -7.8, 11.69], [-5.58, -0.86, 12.0], [-5.38, -3.46, 13.31], [-7.61, -2.6, 13.61], [-4.35, -10.4, 13.61], [-2.99, -5.65, 13.92], [-6.04, -0.44, 15.23], [-4.56, -7.8, 15.54], [-7.39, -5.2, 15.54], [-7.99, -3.46, 15.84], [-2.55, -6.06, 17.15], [-4.35, -10.4, 17.46], [-7.61, -2.6, 17.46], [-5.82, -3.05, 17.76], [-8.43, -3.05, 19.07], [-7.39, -5.2, 19.38], [-4.56, -7.8, 19.38], [-5.59, -0.86, 19.68], [-5.36, -3.44, 21.0], [-7.58, -2.54, 21.28], [-4.36, -10.39, 21.31], [-2.98, -5.59, 21.56], [-6.08, -0.6, 22.95], [-4.73, -7.84, 23.24], [-7.39, -5.26, 23.15], [-8.13, -3.55, 23.4], [-2.8, -6.14, 24.71], [-9.88, -5.14, 25.31], [-7.59, -2.5, 24.72], [-6.01, -2.89, 25.53], [-6.92, -5.82, 42.87], [-3.05, 2.15, 41.21], [-4.98, -7.6, 39.26], [-6.81, -5.92, 37.35], [-2.95, 2.05, 35.67], [-4.95, -7.63, 33.13], [-6.8, -5.91, 31.66], [-2.81, 2.1, 29.48], [-4.87, -7.85, 27.68], [-5.45, 1.47, 42.87], [-5.92, -0.98, 41.21], [-3.5, -0.32, 39.26], [-5.34, 1.36, 37.35], [-5.82, -1.07, 35.67], [-3.48, -0.35, 33.13], [-5.35, 1.37, 31.65], [-5.68, -1.09, 29.34], [-3.25, -0.38, 28.03], [-1.18, 0.43, 42.87], [-1.65, -2.02, 41.21], [-4.9, 3.84, 39.26], [-1.07, 0.32, 37.35], [-1.56, -2.11, 35.67], [-4.87, 3.81, 33.13], [-1.08, 0.34, 31.63], [-1.56, -2.2, 29.48], [-4.95, 2.18, 26.72], [-8.32, -1.65, 42.87], [-8.79, -4.1, 41.21], [-6.37, -3.44, 39.26], [-8.2, -1.76, 37.35], [-8.69, -4.19, 35.67], [-6.35, -3.47, 33.13], [-8.21, -1.76, 31.62], [-4.71, 4.23, 28.59], [-6.64, -3.24, 27.62], [-4.05, -2.69, 42.87], [-4.52, -5.14, 41.21], [-2.11, -4.48, 39.26], [-3.94, -2.8, 37.35], [-4.43, -5.23, 35.67], [-2.08, -4.51, 33.13], [-4.04, -2.73, 31.53], [-4.67, -5.08, 28.73], [-2.28, -4.18, 27.37]], "relaxed_positions_A": [[-0.77, -0.06, 7.53], [-5.12, -2.76, 7.65], [-7.61, 0.15, 8.16], [-2.92, -3.51, 8.26], [-2.95, -0.87, 9.56], [-4.65, -5.14, 9.75], [-2.4, -2.61, 9.82], [-6.26, 2.17, 10.05], [-3.22, -3.06, 11.42], [-7.78, 0.02, 11.74], [-5.0, -2.59, 11.69], [-0.36, -0.86, 12.0], [-5.81, 1.74, 13.31], [-2.39, -2.6, 13.61], [-4.78, -5.2, 13.61], [-3.43, -0.44, 13.92], [-0.82, -0.44, 15.23], [-5.0, -2.6, 15.54], [-7.83, 0.0, 15.54], [-2.77, -3.46, 15.84], [-2.98, -0.86, 17.15], [-4.78, -5.2, 17.46], [-2.39, -2.6, 17.46], [-6.26, 2.16, 17.76], [-3.21, -3.05, 19.07], [-2.17, -5.2, 19.38], [-5.0, -2.6, 19.38], [-0.37, -0.86, 19.68], [-5.78, 1.73, 21.02], [-2.3, -2.56, 21.25], [-4.77, -5.18, 21.28], [-3.42, -0.4, 21.58], [-0.81, -0.36, 22.96], [-4.77, -2.63, 23.23], [-2.18, -5.19, 23.18], [-2.46, -3.41, 23.47], [-3.32, -1.02, 24.61], [-5.1, -5.4, 25.32], [-2.32, -2.5, 25.12], [-6.19, 3.09, 25.37], [-5.56, -5.27, 7.53], [-5.56, 2.44, 7.65], [-2.39, 0.15, 8.16], [-3.36, 1.7, 8.26], [-7.73, -6.07, 9.56], [-5.09, 0.06, 9.75], [-2.84, 2.59, 9.82], [-5.39, -8.24, 10.05], [-3.66, 2.14, 11.42], [-2.56, 0.02, 11.74], [-5.44, 2.61, 11.69], [-5.15, -6.06, 12.0], [-4.94, -8.66, 13.31], [-7.17, -7.8, 13.61], [-5.22, 0.0, 13.61], [-8.22, -5.65, 13.92], [-5.6, -5.65, 15.23], [-5.44, 2.6, 15.54], [-2.61, 0.0, 15.54], [-3.2, 1.74, 15.84], [-7.77, -6.06, 17.15], [-5.22, 0.0, 17.46], [-7.17, -7.8, 17.46], [-5.39, -8.25, 17.76], [-3.65, 2.16, 19.07], [-2.61, 0.0, 19.38], [-5.44, 2.6, 19.38], [-5.16, -6.06, 19.68], [-4.95, -8.65, 20.98], [-2.87, 2.53, 21.25], [-5.23, -0.03, 21.33], [-8.24, -5.72, 21.58], [-5.56, -5.54, 22.94], [-5.4, 2.69, 23.23], [-2.63, -0.0, 23.23], [-2.98, 1.82, 23.48], [-7.71, -5.98, 24.81], [-5.35, -0.57, 25.52], [-7.23, -7.75, 25.13], [-5.43, -7.92, 25.67], [-5.99, -0.06, 7.53], [-4.69, -7.96, 7.65], [-7.17, -5.05, 8.16], [-8.14, -3.51, 8.26], [-8.17, -0.87, 9.56], [-9.87, -5.14, 9.75], [-7.62, -2.61, 9.82], [-5.83, -3.04, 10.05], [-8.44, -3.06, 11.42], [-7.34, -5.18, 11.74], [-4.57, -7.8, 11.69], [-5.58, -0.86, 12.0], [-5.38, -3.46, 13.31], [-7.61, -2.6, 13.61], [-4.35, -10.4, 13.61], [-2.99, -5.65, 13.92], [-6.04, -0.44, 15.23], [-4.56, -7.8, 15.54], [-7.39, -5.2, 15.54], [-7.99, -3.46, 15.84], [-2.55, -6.06, 17.15], [-4.35, -10.4, 17.46], [-7.61, -2.6, 17.46], [-5.82, -3.05, 17.76], [-8.43, -3.05, 19.07], [-7.39, -5.2, 19.38], [-4.56, -7.8, 19.38], [-5.59, -0.86, 19.68], [-5.36, -3.44, 21.0], [-7.57, -2.53, 21.28], [-4.36, -10.39, 21.31], [-2.98, -5.58, 21.56], [-6.08, -0.61, 22.94], [-4.72, -7.83, 23.23], [-7.39, -5.25, 23.15], [-8.13, -3.53, 23.4], [-2.81, -6.12, 24.71], [-9.88, -5.13, 25.3], [-7.6, -2.48, 24.73], [-6.01, -2.89, 25.55], [-6.86, -5.89, 42.95], [-2.99, 2.08, 41.28], [-4.92, -7.67, 39.33], [-6.75, -5.99, 37.43], [-2.89, 1.98, 35.75], [-4.89, -7.7, 33.21], [-6.75, -5.98, 31.73], [-2.79, 2.04, 29.53], [-4.88, -7.86, 27.67], [-5.39, 1.4, 42.95], [-5.86, -1.04, 41.28], [-3.44, -0.39, 39.33], [-5.28, 1.3, 37.43], [-5.76, -1.14, 35.75], [-3.42, -0.42, 33.21], [-5.31, 1.3, 31.7], [-5.76, -1.1, 29.31], [-3.28, -0.43, 28.1], [-1.13, 0.36, 42.95], [-1.59, -2.08, 41.28], [-4.84, 3.77, 39.33], [-1.01, 0.25, 37.43], [-1.5, -2.18, 35.75], [-4.81, 3.74, 33.21], [-1.03, 0.27, 31.7], [-1.56, -2.29, 29.51], [-4.97, 2.19, 26.73], [-8.26, -1.72, 42.95], [-8.73, -4.17, 41.28], [-6.31, -3.51, 39.33], [-8.15, -1.83, 37.43], [-8.63, -4.26, 35.75], [-6.29, -3.54, 33.21], [-8.15, -1.83, 31.68], [-4.7, 4.16, 28.69], [-6.66, -3.28, 27.58], [-4.0, -2.76, 42.95], [-4.46, -5.21, 41.28], [-2.05, -4.55, 39.33], [-3.88, -2.87, 37.43], [-4.37, -5.3, 35.75], [-2.02, -4.58, 33.21], [-3.96, -2.82, 31.63], [-4.67, -5.07, 28.68], [-2.27, -4.22, 27.35]], "largest_force_eV_per_A": 0.051}, "notes_on_the_results": {"warnings": ["Sb₂Te has few states at its Fermi level, which its faces, strain or doping can therefore move, and it's calculated without spin–orbit coupling. On this k-mesh its slab shows a gap of 0.17 eV, within which that level is unsure, and the standard errors allow half of it.", "The joined cell has rearranged, moving an atom of Sb in Sb₂Te by 2.2 Å, and another search could end elsewhere."]}, "run_times": ["structure search with the learned potential PET-MAD and D3 (165 atoms): 546 s on 16 vCPUs (AMD EPYC).", "r²SCAN+rVV10 potentials and edges of a bulk crystal in our DFT code (8 atoms): 5 s on 16 vCPUs (AMD EPYC).", "HSE06 band edges of a bulk crystal in our DFT code (8 atoms): 9 s on 16 vCPUs (Intel Xeon).", "r²SCAN+rVV10 relaxation of a slab in our DFT code, 5 runs (45 to 165 atoms): 76 to 852 s each on 16 vCPUs (Intel Xeon).", "r²SCAN+rVV10 single point of a slab in our DFT code, 2 runs (165 atoms): 425 to 491 s each on 60 vCPUs (AMD EPYC, Intel Xeon).", "r²SCAN+rVV10 single point of a slab in our DFT code, 3 runs (45 to 120 atoms): 93 to 343 s each on 16 vCPUs (Intel Xeon)."]}